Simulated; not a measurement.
{"material": "Fm-3m Al(110) on Pnma NdGaO₃(001)", "family": "metals on semiconductors and insulators", "design": {"substrate": "NdGaO3", "film": "Al", "fit": 1}, "method": "One abrupt interface between two stoichiometric slabs in vacuum, at 0 K, with the film strained to the substrate. Indices are on the axes of each space group's standard setting. Each crystal was relaxed beforehand in r²SCAN+rVV10 in VASP. The learned potential PET-MAD ranked its faces and endings, and with D3 chose the arrangement, and but for magnetic metals and some other magnets set the film's thinning and inner displacements and each slab's far face, which DFT holds as they are. r²SCAN+rVV10 in our DFT code (PAW, 480 eV, dipole correction) relaxed up to 6 Å on each side of the interface, and the same atoms of each slab alone, for up to three pairs of endings. The values are those of the pair with the highest work of separation less the cost of its two cuts, which is the potential's less what the bare slabs gain in DFT. Band edges are those of the unstrained bulk crystals in HSE06, plus any spin–orbit shift from r²SCAN in VASP, lined up by the atoms' potentials in each slab's middle, and followed to the interface along any field there.", "check_against_measurements": {"summary": "The barriers were compared with published measurements on 249 pairs, whatever face was measured and with a pair's two barriers related by its measured gap, and were 0.45 eV off for electrons and 0.53 for holes (root mean square), with the largest misses on wide gaps. Their differences between two substrates under one metal beat predicting none, though for electrons only narrowly without the gaps of over 5 eV, but those between two metals on one substrate didn't: they were 0.44 eV off against 0.38, though 70% of those measured at 0.2 eV or more had the right sign. The works were compared with those of 62 pairs, mostly from liquid drops on ceramics or glass and then raised by 28% (the median by which the solid metals' calculated surface energies exceed their liquids' measured surface tensions), and were 0.76 J/m² too high on average, most of all on nitrides, SiC and diamond, and their differences were worse than predicting none (1.04 against 0.54 J/m²). The dipole is unchecked. Where two metals' barriers were calculated to differ by 0.65 eV or more, the measured difference was typically a third of that, so a ranking of metals is the calculation's, and may not hold in real contacts. The 25 electron barriers that were calculated at 0.6 eV or less, with 1.5 eV or more for holes, were 0.5 eV too low on average. About a fifth of the library was added after this comparison: most of its magnets, ordered alloys and semimetals, every crystal of over 24 atoms, and those with Pr, Nd or a noble gas. Eleven electron barriers with those metals, seven of them Cr's, were then 0.77 eV off, or 0.43 without Cr on BN, which was 2.2 eV too low. Three more were stopped unfinished.", "properties": {"electron barrier": {"bar": "missed, with an error in a change of substrate of 0.63 eV, against a bar of 0.40 and 1.31 for predicting no change", "least_change_taken_as_resolved": "0.65 eV"}, "hole barrier": {"bar": "missed, with an error in a change of substrate of 0.80 eV, against a bar of 0.40 and 1.71 for predicting no change", "least_change_taken_as_resolved": "0.8 eV"}}, "failed": {"a barrier's change between two metals on one substrate": "an error of 0.44 eV, against a bar of 0.40 and 0.38 for predicting no change", "work of separation": "an error in a change of 1.04 J/m², against a bar of 0.45 and 0.54 for predicting no change"}}, "known_limit": "Against measurements of liquid metals on crystals with a gap, this method's works of separation did worse than predicting no change. They are those of ideal, clean faces, and can be many times the measured ones, above all on diamond, SiC and nitrides.", "warnings": ["The 4f electrons of Nd are held in the core, as for a trivalent atom, by pslibrary's PAW files with an added f projector that was set by agreement with VASP.", "In real NdGaO₃, 4f levels can lie inside this gap, which may then be narrower by half an eV or more, and neither code has them.", "Nothing tests how far the two crystals would react in time, or whether this interface could be grown. Other faces, endings or oxygen contents can give very different values."], "substrate": {"formula": "NdGaO3", "space_group": "Pnma", "lattice_lengths_A": [5.503, 7.708, 5.423], "face": "(001)", "cells_in_the_ending": 1, "outer_planes_before_relaxing": "O₂, O at 0.7 Å, Nd₂Ga₂ at 1.1 Å, O at 1.6 Å", "on_the_relaxed_bare_face": "each element's outermost atom lies at a depth of 0.0 Å for O, 0.9 Å for Nd and 1.0 Å for Ga", "hse06_gap_eV": 5.67, "r2scan_rvv10_gap_without_spin_orbit_coupling_eV": 4.63, "spin_orbit_coupling_included": true, "bare_ionisation_energy_eV": 7.65, "bare_electron_affinity_eV": 1.98}, "film": {"formula": "Al", "space_group": "Fm-3m", "lattice_lengths_A": [3.978, 3.978, 3.978], "face": "(110)", "cells_in_the_ending": 1, "outer_planes_before_relaxing": "Al, Al at 1.4 Å, Al at 2.8 Å", "note": "The lattice lengths are the unstrained crystal's, and the bare levels the strained film's.", "bare_work_function_eV": 3.99}, "fit": "4 cells of Al(110) on 1 of NdGaO₃(001), with [1-10] along [100], in 42.4 Å² and 106 atoms; the film is strained by −2.2% and −3.1% in the plane and +3.0% along its normal", "values": {"electron_barrier_eV": 2.03, "hole_barrier_eV": 3.64, "work_of_separation_J_per_m2": 1.87, "shortest_distance_across_A": 1.76, "interface_dipole_eV": -0.02}, "standard_errors": {}, "definitions": {"electron_barrier_eV": "The substrate's conduction edge less the Fermi level.", "hole_barrier_eV": "The Fermi level less the substrate's valence edge.", "work_of_separation_J_per_m2": "The energy to part the interface into two relaxed slabs, with the film still strained.", "shortest_distance_across_A": "The shortest distance between an atom of the substrate and one of the film.", "interface_dipole_eV": "How far joining raises the film's levels against the substrate's, from where a common vacuum level puts them."}, "search": ["the learned potential PET-MAD, with D3's dispersion, relaxed 32 placings of 2 pairs of endings, and has a work of separation of 1.93 J/m² for this one", "NdGaO₃ ends, before relaxing and in one cell of its face, in O₂, O at 0.7 Å, Nd₂Ga₂ at 1.1 Å, O at 1.6 Å", "the potential has no spin, and was given La in place of Nd"], "other_endings": ["in the same DFT with NdGaO₃ ending in O, O at 0.4 Å, O at 1.1 Å, Nd₂Ga₂ at 1.6 Å (the cut goes through a plane of O₂, and leaves it partly filled, with O), which ranks 0.15 J/m² behind: electron barrier 1.91 eV, hole barrier 3.76 eV, dipole +0.13 eV and work of separation 1.73 J/m², with a bare ionisation energy of 7.63 eV for NdGaO₃ and Al–O nearest across (its joined cell's furthest atom, of O, moved 1.63 Å; less sure, for a rearranged joined cell, a rearranged bare slab and the start of a reaction or of mixing)"], "bonding": "shortest distance across 1.76 Å (Al–O, the film's atom first); contacts within 1.17 times their covalent radii and 0.7 Å of both atoms' shortest: Al–O 4.7 per nm² at 1.76 Å", "structure": {"cell_A": [[5.503, 0.0, 0.0], [0.0, 7.708, 0.0], [0.0, 0.0, 44.8]], "symbols": "O O O Nd Ga Ga Nd O O O O O O Nd Ga Ga Nd O O O O O O Nd Ga Ga Nd O O O O O O Nd Ga Ga Nd O O O O O O Nd Ga Ga Nd O O O O O O Nd Ga Ga Nd O O O O O O Nd Ga Ga Nd O O O Al Al Al Al Al Al Al Al Al Al Al Al Al Al Al Al Al Al Al Al Al Al Al Al Al Al Al Al Al Al Al Al Al Al Al Al", "substrate_atoms": 70, "positions_from_the_learned_potential_A": [[1.82, 3.81, 6.57], [1.82, 0.04, 6.57], [5.27, 5.78, 7.18], [2.83, 1.93, 7.5], [0.22, 7.65, 7.57], [0.22, 3.92, 7.57], [2.75, 5.78, 7.49], [5.38, 1.93, 7.61], [4.04, 4.0, 8.72], [4.04, 7.56, 8.72], [1.21, 4.1, 9.19], [1.21, 7.46, 9.19], [2.67, 1.93, 9.92], [5.34, 5.78, 10.25], [2.78, 0.01, 10.31], [2.78, 3.84, 10.32], [0.12, 1.93, 10.24], [2.86, 5.78, 10.64], [4.34, 3.56, 11.49], [4.34, 0.29, 11.49], [1.59, 3.52, 11.91], [1.59, 0.33, 11.91], [0.09, 5.78, 12.62], [3.0, 1.93, 12.99], [0.0, 0.0, 13.05], [0.0, 3.85, 13.05], [2.51, 5.78, 13.11], [5.41, 1.93, 13.48], [3.91, 4.18, 14.2], [3.91, 7.38, 14.2], [1.16, 4.18, 14.62], [1.16, 7.38, 14.62], [2.66, 1.93, 15.33], [5.26, 5.78, 15.71], [2.75, 0.0, 15.76], [2.75, 3.85, 15.76], [0.24, 1.93, 15.82], [2.85, 5.78, 16.2], [4.34, 3.52, 16.91], [4.34, 0.33, 16.91], [1.59, 3.52, 17.33], [1.59, 0.33, 17.33], [0.09, 5.78, 18.04], [3.0, 1.93, 18.42], [0.0, 0.0, 18.47], [0.0, 3.85, 18.47], [2.51, 5.78, 18.53], [5.41, 1.93, 18.91], [3.95, 4.14, 19.66], [3.95, 7.42, 19.66], [1.19, 4.11, 20.03], [1.19, 7.45, 20.03], [2.72, 1.93, 20.98], [5.36, 5.78, 21.25], [2.76, 7.7, 21.19], [2.75, 3.87, 21.19], [0.13, 1.93, 21.34], [2.75, 5.78, 21.52], [4.29, 3.7, 22.41], [4.3, 0.15, 22.41], [1.54, 3.68, 22.8], [1.55, 0.17, 22.8], [0.08, 5.78, 23.72], [2.9, 1.93, 23.82], [0.0, 0.0, 24.1], [0.0, 3.85, 24.1], [2.61, 5.78, 23.88], [5.41, 1.93, 24.05], [3.74, 3.96, 25.01], [3.74, 7.6, 25.01], [3.77, 3.85, 38.23], [5.15, 1.93, 36.83], [3.77, 0.0, 35.36], [5.15, 1.93, 33.94], [3.77, 3.85, 32.47], [5.16, 1.93, 31.03], [3.77, 3.83, 29.65], [5.15, 1.93, 28.09], [3.79, 3.88, 26.77], [3.77, 7.71, 38.23], [5.15, 5.78, 36.83], [3.77, 3.85, 35.36], [5.15, 5.78, 33.94], [3.77, 7.71, 32.47], [5.16, 5.78, 31.02], [3.77, 0.02, 29.65], [5.15, 5.78, 28.16], [3.79, 7.68, 26.77], [1.02, 3.85, 38.23], [2.4, 1.93, 36.83], [1.02, 0.0, 35.36], [2.4, 1.93, 33.94], [1.02, 3.85, 32.47], [2.39, 1.93, 31.04], [1.03, 3.84, 29.58], [2.41, 1.93, 28.07], [1.03, 3.89, 26.69], [1.02, 7.71, 38.23], [2.4, 5.78, 36.83], [1.02, 3.85, 35.36], [2.4, 5.78, 33.94], [1.02, 7.71, 32.47], [2.39, 5.78, 31.02], [1.03, 0.02, 29.58], [2.4, 5.78, 28.14], [1.03, 7.67, 26.69]], "relaxed_positions_A": [[1.82, 3.81, 6.57], [1.82, 0.04, 6.57], [5.27, 5.78, 7.18], [2.83, 1.93, 7.5], [0.22, 7.65, 7.57], [0.22, 3.92, 7.57], [2.75, 5.78, 7.49], [5.38, 1.93, 7.61], [4.04, 4.0, 8.72], [4.04, 7.56, 8.72], [1.21, 4.1, 9.19], [1.21, 7.46, 9.19], [2.67, 1.93, 9.92], [5.34, 5.78, 10.25], [2.78, 0.01, 10.31], [2.78, 3.84, 10.32], [0.12, 1.93, 10.24], [2.86, 5.78, 10.64], [4.34, 3.56, 11.49], [4.34, 0.29, 11.49], [1.59, 3.52, 11.91], [1.59, 0.33, 11.91], [0.09, 5.78, 12.62], [3.0, 1.93, 12.99], [0.0, 0.0, 13.05], [0.0, 3.85, 13.05], [2.51, 5.78, 13.11], [5.41, 1.93, 13.48], [3.91, 4.18, 14.2], [3.91, 7.38, 14.2], [1.16, 4.18, 14.62], [1.16, 7.38, 14.62], [2.66, 1.93, 15.33], [5.26, 5.78, 15.71], [2.75, 0.0, 15.76], [2.75, 3.85, 15.76], [0.24, 1.93, 15.82], [2.85, 5.78, 16.2], [4.34, 3.52, 16.91], [4.34, 0.33, 16.91], [1.59, 3.52, 17.33], [1.59, 0.33, 17.33], [0.09, 5.78, 18.04], [3.0, 1.93, 18.42], [0.0, 0.0, 18.47], [0.0, 3.85, 18.47], [2.51, 5.78, 18.53], [5.41, 1.93, 18.91], [3.91, 4.18, 19.6], [3.91, 7.39, 19.6], [1.16, 4.18, 20.03], [1.16, 7.39, 20.03], [2.65, 1.93, 20.82], [5.27, 5.78, 21.15], [2.75, 7.7, 21.15], [2.75, 3.86, 21.15], [0.23, 1.93, 21.3], [2.83, 5.78, 21.56], [4.34, 3.6, 22.29], [4.34, 0.25, 22.29], [1.59, 3.61, 22.76], [1.59, 0.24, 22.76], [0.09, 5.78, 23.54], [3.01, 1.93, 23.74], [-0.02, 0.01, 23.96], [-0.02, 3.85, 23.96], [2.53, 5.78, 23.84], [5.4, 1.93, 24.06], [3.73, 4.01, 24.9], [3.73, 7.56, 24.9], [3.79, 3.85, 38.2], [5.17, 1.93, 36.8], [3.79, 0.0, 35.33], [5.17, 1.93, 33.91], [3.79, 3.85, 32.44], [5.16, 1.93, 30.98], [3.78, 3.83, 29.55], [5.14, 1.93, 28.0], [3.79, 3.91, 26.66], [3.79, 7.71, 38.2], [5.17, 5.78, 36.8], [3.79, 3.85, 35.33], [5.17, 5.78, 33.91], [3.79, 7.71, 32.44], [5.16, 5.78, 30.97], [3.78, 0.03, 29.55], [5.14, 5.78, 28.11], [3.79, 7.66, 26.66], [1.04, 3.85, 38.2], [2.42, 1.93, 36.8], [1.04, 0.0, 35.33], [2.41, 1.93, 33.91], [1.04, 3.85, 32.44], [2.4, 1.93, 30.98], [1.03, 3.83, 29.52], [2.41, 1.93, 27.96], [1.03, 3.9, 26.66], [1.04, 7.71, 38.2], [2.42, 5.78, 36.8], [1.04, 3.85, 35.33], [2.41, 5.78, 33.91], [1.04, 7.71, 32.44], [2.4, 5.78, 30.97], [1.03, 0.02, 29.52], [2.41, 5.78, 28.07], [1.03, 7.66, 26.66]], "largest_force_eV_per_A": 0.054}, "run_times": ["structure search with the learned potential PET-MAD and D3 (106 atoms): 293 s on 16 vCPUs (Intel Xeon).", "r²SCAN+rVV10 potentials and edges of a bulk crystal in our DFT code (20 atoms): 6 s on 16 vCPUs (AMD EPYC).", "HSE06 band edges of a bulk crystal in our DFT code (20 atoms): 39 s on 60 vCPUs (Intel Xeon).", "r²SCAN+rVV10 relaxation of a slab in our DFT code, 5 runs (36 to 106 atoms): 54 to 321 s each on 16 vCPUs (AMD EPYC, Intel Xeon).", "r²SCAN+rVV10 single point of a slab in our DFT code, 5 runs (36 to 106 atoms): 16 to 189 s each on 16 vCPUs (AMD EPYC, Intel Xeon)."]}